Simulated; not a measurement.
{"formula": "Zr2Mn5AlB2", "space_group": "P4/mbm", "property": "orbital make-up of the electronic states", "method": {"name": "r²SCAN, with Löwdin's projections of the states", "program": "our DFT code", "known_error": "In our tests on 61 crystals, our DFT code and VASP agreed within 0.05 eV on a centre and 1 point on a share nine times in ten, but another choice of orbitals often changes a share by 10 to 60% of itself, and typically moves a centre by 0.1 eV, or by 0.3 for an early metal's d and 0.7 for a metal's p."}, "notes": ["Our DFT code projects the states on free atoms' orbitals, made orthogonal by Löwdin's method, and our own script averages over energy, so counts and shares are approximate.", "A shell's centre is the mean energy of the middle 80% of its filled states, over all its element's atoms, and its marks are the means around their 10% and 90% points. Its count includes its share of the bonds, so a formally empty shell has one too.", "Energies are from the Fermi level, and states are counted down to −12 eV, or −17 for Zr 4d, Al 3p and B 2p. A shell may have gaps between its marks, so its centre is a mean and needn't be a level. Weight in a distant band can pull a mark far out, and the centre too.", "Densities of states are of both spins, and are converged to about 5%, except beside narrow peaks and in dips. Those at the Fermi level are averaged over about 0.1 eV, so beside a steep edge they take in its tail.", "The rest of the states lies in shells that aren't named, such as most elements' outer s, or in no orbital, as between the atoms. Most metals' empty p shells aren't projected on, so their neighbours' counts and shares take in part of that weight.", "The remaining notes are on the crystal's structure and ground state.", "r²SCAN can give a metal moments that are too large, or that the real one lacks, and can choose the wrong order."], "values": {"filled_shells": {"Zr 4d": {"electrons_per_atom": 3.1, "centre_eV": -2.48, "lower_mark_eV": -5.7, "upper_mark_eV": -0.6}, "Mn 3d": {"electrons_per_atom": 5.8, "centre_eV": -2.35, "lower_mark_eV": -4.3, "upper_mark_eV": -0.7}, "Al 3p": {"electrons_per_atom": 2.6, "centre_eV": -3.06, "lower_mark_eV": -6.0, "upper_mark_eV": -1.1}, "B 2p": {"electrons_per_atom": 2.7, "centre_eV": -3.56, "lower_mark_eV": -5.6, "upper_mark_eV": -1.5}}, "states_at_the_fermi_level_per_eV_per_atom": 0.53, "mean_states_per_eV_per_atom_in_ranges_from_the_fermi_level": {"−1.5 to 0 eV": 0.78, "−0.3 to 0 eV": 0.56, "0 to 0.3 eV": 0.53, "0 to 1.5 eV": 0.72}, "shares_at_the_fermi_level_percent": {"Mn 3d": 66, "Zr 4d": 19, "B 2p": 3, "Al 3p": 2, "the rest": 10}, "states_at_the_fermi_level_per_eV_per_atom_of_its_element": {"Zr 4d": 0.5, "Mn 3d": 0.69, "Al 3p": 0.087, "B 2p": 0.088}}, "structure": {"cell": {"a": 8.917, "c": 3.219}, "sites": [["Zr", "4g", 0.172, 0.672, 0], ["Mn", "2c", 0, 0.5, 0.5], ["Mn", "8j", 0.0686, 0.2225, 0.5], ["Al", "2a", 0, 0, 0], ["B", "4g", 0.3818, 0.8818, 0]], "relaxed_in": "r²SCAN", "starting_structure": "a guess, made by putting other elements into a known structure and scaling its cell"}, "ground_state": {"method": "r²SCAN", "program": "our DFT code", "energy_above_hull_meV_per_atom": 102, "magnetic_order": "ferromagnetic"}, "notes_on_the_results": {"notes": ["Within 1.5 eV of the Fermi level the density of states, per eV and atom and averaged over about 0.1 eV, is highest (1.22) at −1.30 eV. Within 1.5 eV of the Fermi level it is lowest (0.49) at +0.10 eV."]}, "run_times": {"this_property": ["Our DFT code, r²SCAN single point with density of states (20 atoms, 176 k-points, 1,280-point k-mesh for the density of states, spin-polarised): 2.4 min on 16 vCPUs (Intel Xeon)."]}}